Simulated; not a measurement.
{"material": "P4/mmm CoPt(001) on Pnma MoO₃(100)", "family": "metals on semiconductors and insulators", "design": {"substrate": "MoO3", "film": "CoPt", "fit": 1}, "method": "One abrupt interface between two stoichiometric slabs in vacuum, at 0 K, with the film strained to the substrate. Indices are on the axes of each space group's standard setting. Each crystal was relaxed beforehand in r²SCAN+rVV10 in VASP. The learned potential PET-MAD ranked its faces and endings, and with D3 chose the arrangement, and but for magnetic metals and some other magnets set the film's thinning and inner displacements and each slab's far face, which DFT holds as they are. r²SCAN+rVV10 in our DFT code (PAW, 480 eV, dipole correction) relaxed up to 6 Å on each side of the interface, and the same atoms of each slab alone, for up to three pairs of endings. The values are those of the pair with the highest work of separation less the cost of its two cuts, which is the potential's less what the bare slabs gain in DFT. Band edges are those of the unstrained bulk crystals in HSE06, plus any spin–orbit shift from r²SCAN in VASP, lined up by the atoms' potentials in each slab's middle, and followed to the interface along any field there.", "check_against_measurements": {"summary": "The barriers were compared with published measurements on 249 pairs, whatever face was measured and with a pair's two barriers related by its measured gap, and were 0.45 eV off for electrons and 0.53 for holes (root mean square), with the largest misses on wide gaps. Their differences between two substrates under one metal beat predicting none, though for electrons only narrowly without the gaps of over 5 eV, but those between two metals on one substrate didn't: they were 0.44 eV off against 0.38, though 70% of those measured at 0.2 eV or more had the right sign. The works were compared with those of 62 pairs, mostly from liquid drops on ceramics or glass and then raised by 28% (the median by which the solid metals' calculated surface energies exceed their liquids' measured surface tensions), and were 0.76 J/m² too high on average, most of all on nitrides, SiC and diamond, and their differences were worse than predicting none (1.04 against 0.54 J/m²). The dipole is unchecked. Where two metals' barriers were calculated to differ by 0.65 eV or more, the measured difference was typically a third of that, so a ranking of metals is the calculation's, and may not hold in real contacts. The 25 electron barriers that were calculated at 0.6 eV or less, with 1.5 eV or more for holes, were 0.5 eV too low on average. About a fifth of the library was added after this comparison: most of its magnets, ordered alloys and semimetals, every crystal of over 24 atoms, and those with Pr, Nd or a noble gas. Eleven electron barriers with those metals, seven of them Cr's, were then 0.77 eV off, or 0.43 without Cr on BN, which was 2.2 eV too low. Three more were stopped unfinished.", "properties": {"electron barrier": {"bar": "missed, with an error in a change of substrate of 0.63 eV, against a bar of 0.40 and 1.31 for predicting no change", "least_change_taken_as_resolved": "0.65 eV"}, "hole barrier": {"bar": "missed, with an error in a change of substrate of 0.80 eV, against a bar of 0.40 and 1.71 for predicting no change", "least_change_taken_as_resolved": "0.8 eV"}}, "failed": {"a barrier's change between two metals on one substrate": "an error of 0.44 eV, against a bar of 0.40 and 0.38 for predicting no change", "work of separation": "an error in a change of 1.04 J/m², against a bar of 0.45 and 0.54 for predicting no change"}}, "known_limit": "Against measurements of liquid metals on crystals with a gap, this method's works of separation did worse than predicting no change. They are those of ideal, clean faces, and can be many times the measured ones, above all on diamond, SiC and nitrides.", "warnings": ["Nothing tests how far the two crystals would react in time, or whether this interface could be grown. Other faces, endings or oxygen contents can give very different values."], "caution": "Some of these results are doubtful; see the notes after them.", "substrate": {"formula": "MoO3", "space_group": "Pnma", "lattice_lengths_A": [13.616, 3.687, 3.901], "face": "(100)", "cells_in_the_ending": 1, "outer_planes_before_relaxing": "O, MoO at 1.8 Å, O at 2.2 Å", "on_the_relaxed_bare_face": "each element's outermost atom lies at a depth of 0.0 Å for O and 1.7 Å for Mo", "hse06_gap_eV": 3.2, "r2scan_rvv10_gap_without_spin_orbit_coupling_eV": 2.25, "spin_orbit_coupling_included": true, "bare_ionisation_energy_eV": 9.53, "bare_electron_affinity_eV": 6.33}, "film": {"formula": "CoPt", "space_group": "P4/mmm", "lattice_lengths_A": [2.672, 2.672, 3.711], "face": "(001)", "cells_in_the_ending": 1, "outer_planes_before_relaxing": "Co, Pt at 1.9 Å", "on_the_relaxed_bare_face": "each element's outermost atom lies at a depth of 0.0 Å for Co and 1.8 Å for Pt", "note": "The lattice lengths are the unstrained crystal's, and the bare levels the strained film's.", "bare_work_function_eV": 4.47}, "fit": "2 cells of CoPt(001) on 1 of MoO₃(100), with [1-10] along [010], in 14.4 Å² and 40 atoms; the film is strained by +3.2% and −2.4% in the plane and −0.4% along its normal", "values": {"electron_barrier_eV": 0.24, "hole_barrier_eV": 2.96, "work_of_separation_J_per_m2": 1.74, "shortest_distance_across_A": 1.92, "interface_dipole_eV": -2.1}, "standard_errors": {"electron_barrier_eV": 0.2, "hole_barrier_eV": 0.2, "interface_dipole_eV": 0.2}, "definitions": {"electron_barrier_eV": "The substrate's conduction edge less the Fermi level.", "hole_barrier_eV": "The Fermi level less the substrate's valence edge.", "work_of_separation_J_per_m2": "The energy to part the interface into two relaxed slabs, with the film still strained.", "shortest_distance_across_A": "The shortest distance between an atom of the substrate and one of the film.", "interface_dipole_eV": "How far joining raises the film's levels against the substrate's, from where a common vacuum level puts them.", "standard_errors": "Rough allowances for tied endings, a field in a slab, charge in r²SCAN's bands or a semimetal's gap on the k-mesh. They aren't statistical, and leave out the method's own error."}, "search": ["the learned potential PET-MAD, with D3's dispersion, relaxed 32 placings of 2 pairs of endings, and has a work of separation of 2.16 J/m² for this one", "MoO₃ ends, before relaxing and in one cell of its face, in O, MoO at 1.8 Å, O at 2.2 Å", "CoPt ends, before relaxing and in one cell of its face, in Co, Pt at 1.9 Å", "the potential has no spin, and was given Ni in place of Co", "in the search, ferromagnetic CoPt kept its bulk's structure throughout"], "other_endings": [], "bonding": "shortest distance across 1.92 Å (Co–O, the film's atom first); contacts within 1.17 times their covalent radii and 0.7 Å of both atoms' shortest: Co–O 13.9 per nm² at 1.92–1.94 Å", "structure": {"cell_A": [[3.687, 0.0, 0.0], [0.0, 3.901, 0.0], [0.0, 0.0, 48.0]], "symbols": "O Mo O O O O Mo O O Mo O O O O Mo O O Mo O O O O Mo O Pt Co Pt Co Pt Co Pt Co Pt Co Pt Co Pt Co Pt Co", "substrate_atoms": 24, "positions_from_the_learned_potential_A": [[0.92, 0.11, 6.95], [0.92, 0.28, 8.61], [0.92, 2.02, 8.82], [2.76, 3.89, 9.15], [0.92, 0.0, 10.98], [2.76, 1.88, 11.28], [2.76, 3.61, 11.51], [2.77, 3.77, 13.18], [0.92, 1.82, 13.77], [0.92, 1.65, 15.44], [0.92, 3.82, 15.66], [2.77, 1.95, 15.97], [0.92, 1.95, 17.79], [2.77, 0.08, 18.1], [2.77, 2.25, 18.32], [2.77, 2.08, 19.98], [0.92, 0.13, 20.58], [0.92, 0.3, 22.23], [0.92, 2.04, 22.48], [2.77, 0.01, 22.85], [0.92, 0.04, 24.62], [2.77, 1.88, 24.96], [2.77, 3.62, 25.02], [2.75, 3.85, 26.82], [0.02, 0.95, 41.05], [0.02, 2.9, 39.2], [0.02, 0.95, 37.36], [0.02, 2.9, 35.51], [0.02, 0.95, 33.66], [0.02, 2.9, 31.81], [0.02, 0.95, 29.97], [0.02, 2.9, 28.12], [1.86, 2.9, 41.05], [1.86, 0.95, 39.2], [1.86, 2.9, 37.36], [1.86, 0.95, 35.51], [1.86, 2.9, 33.66], [1.86, 0.95, 31.81], [1.86, 2.9, 29.97], [1.86, 0.95, 28.12]], "relaxed_positions_A": [[0.92, 0.11, 6.95], [0.92, 0.28, 8.61], [0.92, 2.02, 8.82], [2.76, 3.89, 9.15], [0.92, 0.0, 10.98], [2.76, 1.88, 11.28], [2.76, 3.61, 11.51], [2.77, 3.77, 13.18], [0.92, 1.82, 13.77], [0.92, 1.65, 15.44], [0.92, 3.82, 15.66], [2.77, 1.95, 15.97], [0.92, 1.95, 17.79], [2.77, 0.08, 18.1], [2.77, 2.25, 18.32], [2.77, 2.08, 19.98], [0.92, 0.13, 20.58], [0.92, 0.28, 22.24], [0.92, 2.04, 22.45], [2.77, 0.02, 22.84], [0.92, 0.05, 24.56], [2.77, 1.9, 25.0], [2.76, 3.66, 25.01], [2.73, 3.83, 26.85], [0.02, 0.95, 41.09], [0.02, 2.9, 39.24], [0.02, 0.95, 37.4], [0.02, 2.9, 35.55], [0.02, 0.95, 33.7], [0.01, 2.91, 31.86], [0.02, 0.95, 30.02], [0.03, 2.87, 28.21], [1.86, 2.9, 41.09], [1.86, 0.95, 39.24], [1.86, 2.9, 37.4], [1.86, 0.95, 35.55], [1.86, 2.9, 33.7], [1.87, 0.94, 31.86], [1.86, 2.9, 30.03], [1.87, 1.0, 28.2]], "largest_force_eV_per_A": 0.078}, "notes_on_the_results": {"warnings": ["The Fermi level has reached r²SCAN's own conduction band, whose carriers hold it back, so the barriers are less sure. The edges are read just behind the relaxed atoms."]}, "run_times": ["structure search with the learned potential PET-MAD and D3 (40 atoms): 132 s on 16 vCPUs (AMD EPYC).", "r²SCAN+rVV10 potentials and edges of a bulk crystal in our DFT code (16 atoms): 6 s on 16 vCPUs (AMD EPYC).", "HSE06 band edges of a bulk crystal in our DFT code (16 atoms): 13 s on 16 vCPUs (Intel Xeon).", "r²SCAN+rVV10 relaxation of a slab in our DFT code, 3 runs (16 to 40 atoms): 30 to 356 s each on 16 vCPUs (AMD EPYC).", "r²SCAN+rVV10 single point of a slab in our DFT code, 3 runs (16 to 40 atoms): 16 to 216 s each on 16 vCPUs (AMD EPYC)."]}